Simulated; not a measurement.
{"series": "Ordered monolayers: R–C≡CH → RCC* + ½ H₂; bare Ni(111); 4.81 molecules per nm²", "what_changes": "the tail", "about": "These values are gathered from the members' own records, and the series may have further members that aren't given here. A pair of members is compared in the methods that have both. The methods disagree on it if two put it in opposite orders, each by more than any stated margin, and it's otherwise too close to tell if one is within that margin. Signs are counted likewise. A percentage is null where the mean size is within the margin. Agreement between methods doesn't show that they're right.", "quantities": [{"quantity": "the energy of the equation, per molecule, in eV", "methods_and_checks": ["Plane-wave PAW DFT in VASP 6.6.1, at 0 K with no vibrations. rev-vdW-DF2 relaxed the structures, and r²SCAN+rVV10, optB88-vdW and BEEF-vdW are single points on those. These calculations missed our marks against measured monolayers, as their changes of work function are off by 69 to 87%, mostly too negative, and their energies are unchecked. A second, harder search of 55 random layers found a packing over 0.1 eV lower for 3 of them, by up to 0.3 eV (16%). It moved their changes of work function, which depend strongly on the packing, by about 0.14 eV (12%) on average, and by up to 1.6 eV."], "members": [{"member": "R = phenyl", "rev-vdW-DF2": -2.14, "r²SCAN+rVV10": -2.29, "optB88-vdW": -2.12, "BEEF-vdW": -1.33}, {"member": "R = octyl", "rev-vdW-DF2": -2.47, "r²SCAN+rVV10": -2.6, "optB88-vdW": -2.54, "BEEF-vdW": -1.74}, {"member": "R = dodecyl", "rev-vdW-DF2": -2.77, "r²SCAN+rVV10": -2.9, "optB88-vdW": -3.01, "BEEF-vdW": -1.87}, {"member": "R = octadecyl", "rev-vdW-DF2": -3.27, "r²SCAN+rVV10": -3.41, "optB88-vdW": -3.71, "BEEF-vdW": -2.24}], "agreement": {"margin": 0.1, "all methods": {"on_each_member's_sign": {"agree": 4, "disagree": 0}, "on_each_pair's_order": {"agree": 6, "disagree": 0}}, "r²SCAN+rVV10 against rev-vdW-DF2": {"on_each_member's_sign": {"agree": 4, "disagree": 0}, "on_each_pair's_order": {"agree": 6, "disagree": 0}, "mean_difference": -0.137, "mean_absolute_difference_as_percent_of_the_mean_size": 5.2, "mean_absolute_difference_in_changes_between_members_as_percent_of_their_mean_size": 1.9}, "optB88-vdW against rev-vdW-DF2": {"on_each_member's_sign": {"agree": 4, "disagree": 0}, "on_each_pair's_order": {"agree": 6, "disagree": 0}, "mean_difference": -0.182, "mean_absolute_difference_as_percent_of_the_mean_size": 7.2, "mean_absolute_difference_in_changes_between_members_as_percent_of_their_mean_size": 42.0}, "BEEF-vdW against rev-vdW-DF2": {"on_each_member's_sign": {"agree": 4, "disagree": 0}, "on_each_pair's_order": {"agree": 6, "disagree": 0}, "mean_difference": 0.867, "mean_absolute_difference_as_percent_of_the_mean_size": 32.6, "mean_absolute_difference_in_changes_between_members_as_percent_of_their_mean_size": 26.8}}}, {"quantity": "the change of work function, in eV", "methods_and_checks": ["Plane-wave PAW DFT in VASP 6.6.1, at 0 K with no vibrations. rev-vdW-DF2 relaxed the structures, and r²SCAN+rVV10, optB88-vdW and BEEF-vdW are single points on those. These calculations missed our marks against measured monolayers, as their changes of work function are off by 69 to 87%, mostly too negative, and their energies are unchecked. A second, harder search of 55 random layers found a packing over 0.1 eV lower for 3 of them, by up to 0.3 eV (16%). It moved their changes of work function, which depend strongly on the packing, by about 0.14 eV (12%) on average, and by up to 1.6 eV."], "members": [{"member": "R = phenyl", "rev-vdW-DF2": -1.45, "r²SCAN+rVV10": -1.16, "optB88-vdW": -1.41, "BEEF-vdW": -1.25}, {"member": "R = octyl", "rev-vdW-DF2": -1.51, "r²SCAN+rVV10": -1.27, "optB88-vdW": -1.45, "BEEF-vdW": -1.31}, {"member": "R = dodecyl", "rev-vdW-DF2": -1.51, "r²SCAN+rVV10": -1.25, "optB88-vdW": -1.46, "BEEF-vdW": -1.3}, {"member": "R = octadecyl", "rev-vdW-DF2": -1.51, "r²SCAN+rVV10": -1.27, "optB88-vdW": -1.47, "BEEF-vdW": -1.3}], "agreement": {"margin": 0.3, "all methods": {"on_each_member's_sign": {"agree": 4, "disagree": 0}, "on_each_pair's_order": {"agree": 0, "disagree": 0, "too_close_to_tell": 6}}, "r²SCAN+rVV10 against rev-vdW-DF2": {"on_each_member's_sign": {"agree": 4, "disagree": 0}, "on_each_pair's_order": {"agree": 0, "disagree": 0, "too_close_to_tell": 6}, "mean_difference": 0.258, "mean_absolute_difference_as_percent_of_the_mean_size": 17.2, "mean_absolute_difference_in_changes_between_members_as_percent_of_their_mean_size": null}, "optB88-vdW against rev-vdW-DF2": {"on_each_member's_sign": {"agree": 4, "disagree": 0}, "on_each_pair's_order": {"agree": 0, "disagree": 0, "too_close_to_tell": 6}, "mean_difference": 0.0475, "mean_absolute_difference_as_percent_of_the_mean_size": 3.2, "mean_absolute_difference_in_changes_between_members_as_percent_of_their_mean_size": null}, "BEEF-vdW against rev-vdW-DF2": {"on_each_member's_sign": {"agree": 4, "disagree": 0}, "on_each_pair's_order": {"agree": 0, "disagree": 0, "too_close_to_tell": 6}, "mean_difference": 0.205, "mean_absolute_difference_as_percent_of_the_mean_size": 13.7, "mean_absolute_difference_in_changes_between_members_as_percent_of_their_mean_size": null}}}]}